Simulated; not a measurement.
{"formula": "AuIrS2", "space_group": "R-3m", "property": "Bader charges", "method": {"name": "r²SCAN, with Bader's analysis of the density", "program": "our DFT code", "known_error": "In our tests on over 100 crystals, our DFT code's and VASP's mean charges of an element differed by 0.01 e in the median, and by about 0.3 e at most, in perchlorates, where our DFT code's match a calculation with all the electrons."}, "notes": ["A Bader charge is not an oxidation state: in a salt it's usually smaller, and in an alloy it also counts how the atoms share the space.", "Our own script averages the atoms' charges, and gives any maximum of the density on a bond between two like atoms of a non-metal or metalloid to those atoms.", "The values leave out spin–orbit coupling.", "The remaining notes are on the crystal's structure and ground state.", "The gap in r²SCAN is typically 20 to 30% too narrow, by our tests."], "values": {"mean_charges_e": {"Au": 0.15, "Ir": 0.62, "S": -0.38}, "mean_basin_volumes_Å3": {"Au": 26.4, "Ir": 15.7, "S": 17.4}}, "structure": {"cell": {"a": 3.581, "c": 20.761}, "sites": [["Au", "3a", 0, 0, 0], ["Ir", "3b", 0, 0, 0.5], ["S", "6c", 0, 0, 0.1109]], "relaxed_in": "r²SCAN", "starting_structure": "a guess, made by putting other elements into a known structure and scaling its cell"}, "ground_state": {"method": "r²SCAN", "program": "our DFT code", "energy_above_hull_meV_per_atom": 0, "magnetic_order": "none"}, "notes_on_the_results": {"notes": ["The remaining notes are on the crystal's structure and ground state.", "The crystal's relaxation began in space group P2_1/m with 8 atoms in the primitive cell, and ended within 0.03 Å of the higher symmetry of space group R-3m."]}, "run_times": {"this_property": ["Our DFT code, r²SCAN single point with Bader charges (4 atoms, 578 k-points): 13 s on 4 vCPUs (Intel Xeon)."]}}